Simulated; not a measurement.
{"film": "amorphous In–Hf oxide (In:Hf = 5:1)", "defect": "one H in an oxygen vacancy", "series": "Single H atoms in oxygen vacancies in amorphous In–Hf oxide (In:Hf = 5:1), from site to site", "method": "Plane-wave PAW DFT in our DFT code, at the one k-point (¼, ¼, ¼) and at the film's own fixed lattice. r²SCAN found the structures, with the middle of a smooth cutoff at 330 eV in the searches and then at 540 eV. HSE06, DD-PBE0 and HISS are single points at those structures, at 510 eV. DD-PBE0 has 1/ε∞ = 0.243 of exact exchange, by the film's calculated ε∞, and HISS is a double range-separated hybrid. An even number of electrons was relaxed without spin, and then tested for a lower magnetic state in r²SCAN, but in the hybrids only at saddles with a narrow gap. \"HSE06, relaxed\" is no single point, but has each structure converged again in HSE06. At each charge DFT relaxed starting structures about the site, and for a full shell that stayed there a learned potential proposed more. The lowest form at the site was taken, which needn't be the lowest in the cell. Where hops were searched, it then settled, step by step, into any lower minimum that it reaches with its electrons kept, either over less than 0.2 eV or, if that minimum is no hop away, by a way no higher than its lowest hop. Values are for the settled form unless they say otherwise. Only forms with the H on metal were searched, and a hydroxyl beside trapped electrons may lie lower, as one did by 1.1 eV in r²SCAN in a cell of amorphous SnO₂. Further electrons count as the defect's if a metal within 4.2 Å of the H has a good share of them, so their trap may be a new bond beside it. Some starts at −1 moved metals, an O or the H by 1 to 3 Å to make room for one, and how fast such a form arises is unknown. The learned potential followed up only the first round of those starts, and only where that gave a new or lower form. A hop moves an O or H by over 1.5 Å to another site, or changes what an H is bonded to. It keeps any trapped electrons at every minimum and saddle on its way, and in r²SCAN has a barrier back of at least 0.15 eV. Its barrier is r²SCAN's highest saddle over the start, with no zero-point energy or correction for images. Where it has several, those within 0.1 eV of that one were tested too, and some lower ones, as where its prefactor is large. Its rate adds the waiting time over any of them that lengthens the wait by a quarter or more in some method. An untested one may still be the slowest. A rate is along that one way, and counts no time in any minimum but the start. A hop's end may fall further. A single hop may be undone, so these aren't the activation energies of diffusion. Climbing-image nudged elastic bands (NEBs) ran towards the likeliest neighbouring minima. A saddle was sought at each hump, and any that converged was relaxed down both sides, until saddles, or NEBs with no hump, joined the two ends, or a few rounds had run. The lowest hops found are given, with each sort of end in turn. Rates are from harmonic transition-state theory with quantum modes and no thermal expansion, times Skodje and Truhlar's tunnelling factor for a parabolic barrier. A prefactor is one saddle's rate divided by exp(−barrier/kT), so it includes the zero-point energy, which the barrier leaves out. Every method's rate has r²SCAN's prefactor, in which any other mode within 15 cm⁻¹ of zero counts as 15. The modes are the whole cell's, at the lower cutoff. Structures and charges are r²SCAN's. A metal counts as bonded to O and to H within 2.65 and 2.45 Å for In and 2.75 and 2.45 Å for Hf. A bond to O is broken or made if it passes that by 0.15 Å on both sides. Coordinates are in Å from the O, the vacant site, the H or the middle of two H.", "film's_making": "The film is modelled by 6 cubic and periodic cells of 155 atoms, with no surface and no hydrogen of their own. They're fully oxidised (In at +3, Hf at +4), so no cation dopes them, and they have no carriers. A learned potential cooled each from a melt, at 30 K/ps from 1,900 to 700 K, at no pressure. Its cations began mixed at random, and cells so small can't show whether they would separate. 5 more of this film's cells were dropped for beginning to crystallise. r²SCAN relaxed the cells to zero pressure, though a cube keeps a shear stress, mostly of 1 to 2 GPa, and aged them: it put a vacancy (neutral, and +2) or a proton at each O, or a hydride beside each metal atom, relaxed, undid that and relaxed again, and kept forms that were over 0.04 eV lower with no O–O or metal–metal bond. A wider search can still find lower ones. A sputtered or ALD film isn't made so, and its structure may differ.", "known_errors": "A random sample of defects was repeated, across some tens of amorphous oxides of In or Sn with various other cations. At the same structures, 55 r²SCAN barriers differed in VASP by 0.04 eV (root mean square; 5% of their mean). Against the RPA at the same structures, 227 barriers differed by 14% of their mean in r²SCAN, 8% in HSE06, 7% in DD-PBE0 and 18% in HISS (root mean squares). On average r²SCAN's were 7% lower, and HISS's 7% higher. The following tests are of the same methods in amorphous In–Ga–Zn oxides, and not in this film. At 34 sites r²SCAN's search was repeated with twice the effort and another seed. Of their 50 lowest barriers, 37 stayed within 0.05 eV. The rest moved by a median of 24%, and three several-fold, mostly as the defect began in another form. At the full cutoff and with opposite finite differences, 12 hops' r²SCAN prefactors moved by 0.08 of a decade (root mean square; 20%), but the harmonic approximation itself wasn't tested. Converged again in cells eight times as large, in r²SCAN at the lower cutoff, 61 barriers moved by 0.10 eV (root mean square; 12% of their mean), and most where the defect rearranges the film widely. Nine more had saddles whose filled level lay over r²SCAN's conduction edge or within 0.3 eV of it, and at least four of those ionised. Even with their electrons kept at the defect, the nine fell by 25% on average (17% in HSE06 at those structures), and two by over 75%.", "lab_check": "Nothing that this method gives for defects in this film has been checked against measurements. Against six measured amorphous oxides with Sn or Mg, HSE06's gaps were on average 31% too narrow, and HISS's and DD-PBE0's 12 and 15% off (root mean squares). What follows is of the same method in oxides of In, Ga and Zn alone. We found no measured barrier or rate that is known to be this defect's, so these values are unchecked. Models of films' anneals and transistors' drift that were built on like calculations have missed their tests against measurements.", "cell": {"atoms": "In50 Hf10 O95", "side_Å": 12.64, "film's_density_g/cm³": 7.47}, "site": "cell 1, site 151 (In3), an O that was chosen at random, apart from its cell's others", "charges": [{"charge": "+1", "start": {"vacant_O_site_in_the_perfect_film": {"its_metals_(and_how_many_O_each_has)": "In at 2.05 Å (5 O), In at 2.09 Å (6 O), In at 2.13 Å (6 O)", "Bader_charge_e": -1.27, "electron's_potential_energy_over_the_mean_at_O_eV": 0.67}, "hydrogen_is": "H on metal", "hydrogen": [{"nearest_O_Å": 2.64, "its_metals": "In at 1.86 Å (4 O), In at 2.01 Å (5 O)", "Bader_charge_e": -0.46}]}, "search": "36 relaxations at neighbouring places, 14 NEBs and 22 saddles", "ionising": "It can give electrons to the conduction band, as it becomes a hydroxyl. In r²SCAN the lowest such way found has its top 1.07 eV over the start. That is only an upper bound, and has no rate, since the band lies well over its true edge at this k-point. That way is lower than any hop that was found at this charge, so in r²SCAN it would probably ionise first.", "hops": [{"hop": "from H on metal to a hydroxyl", "saddles_on_the_way": 1, "H_moves_Å": [2.8], "film's_change": {"furthest_move": "O by 0.50 Å"}, "saddle": {"its_unstable_mode_moves_most": "H", "hydrogen": [{"nearest_O_Å": 1.524, "its_metals": "In at 1.77 Å (3 O)", "Bader_charge_e": -0.03}], "atoms_within_3.5_Å_of_the_moving_H_xyz": "H 0.00 0.00 0.00; O -1.45 -0.45 -0.09; In 0.21 1.32 1.15; In -1.04 -2.22 0.99; O 0.76 -1.74 2.05; O -0.15 -0.22 -2.82; O 0.41 2.75 -0.60; In 0.84 1.47 -2.30; O 0.31 -2.85 -0.59; O -1.74 1.76 1.84; Hf -3.01 0.70 0.47; In -0.48 -2.26 -2.48; In 2.15 -2.66 0.58; O 2.83 0.68 -1.92", "imaginary_wavenumber_cm⁻¹": 1166}, "end": {"hydrogen_is": "a hydroxyl", "hydrogen": [{"nearest_O_Å": 0.997, "next_O_Å": 1.67, "between_those_O_Å": 2.66, "nearest_O's_metals": "Hf at 2.15 Å (6 O), In at 2.29 Å (6 O), In at 2.36 Å (4 O)", "Bader_charge_e": 0.62}], "trapped_electrons": {"of_the_highest_filled_level": "In with 4 O has 22% (and gains 0.64 e), In with 5 O has 7% (and gains 0.23 e)", "closest_of_those_metals": "In–In at 3.36 Å, against 3.77 in the perfect film"}}, "end_over_the_start_eV": {"r²SCAN": 0.03, "HSE06": 0.08, "DD-PBE0": 0.09, "HISS": 0.44, "HSE06, relaxed": 0.05}, "barrier_eV": {"r²SCAN": 1.61, "HSE06": 1.62, "DD-PBE0": 1.62, "HISS": 1.79, "HSE06, relaxed": 1.62}, "barrier's_range_across_methods": {"eV": 0.18, "percent_of_their_mean": 11}, "zero-point_change_eV": -0.04, "rates": {"100 °C": {"prefactor_THz": 120.0, "log10_of_the_rate_per_second": {"r²SCAN": -7.7, "HSE06": -7.7, "DD-PBE0": -7.8, "HISS": -10.1, "HSE06, relaxed": -7.8}, "range_in_decades": 2.5, "H's_rate_over_D's": 2.7}, "250 °C": {"prefactor_THz": 61.0, "log10_of_the_rate_per_second": {"r²SCAN": -1.7, "HSE06": -1.8, "DD-PBE0": -1.8, "HISS": -3.5, "HSE06, relaxed": -1.8}, "range_in_decades": 1.8, "H's_rate_over_D's": 1.8}, "400 °C": {"prefactor_THz": 47.0, "log10_of_the_rate_per_second": {"r²SCAN": 1.6, "HSE06": 1.6, "DD-PBE0": 1.6, "HISS": 0.2, "HSE06, relaxed": 1.6}, "range_in_decades": 1.4, "H's_rate_over_D's": 1.6}}, "notes": ["At the end, in r²SCAN, the highest filled level lies over the conduction edge or within 0.3 eV of it, so in a larger cell the band may take its electrons."]}, {"hop": "from H on metal to a hydroxyl", "saddles_on_the_way": 1, "H_moves_Å": [3.49], "film's_change": {"furthest_move": "O by 1.03 Å", "move_over_0.5_Å": "3 O and 1 In", "bonds_broken": "4 In–O", "bonds_made": "3 In–O"}, "saddle": {"its_unstable_mode_moves_most": "H", "hydrogen": [{"nearest_O_Å": 1.455, "its_metals": "In at 1.74 Å (3 O)", "Bader_charge_e": 0.02}], "atoms_within_3.5_Å_of_the_moving_H_xyz": "H 0.00 0.00 0.00; O 0.01 1.28 0.69; In -1.57 -0.37 -0.68; O 1.93 -1.07 0.51; In 1.62 0.55 1.83; In 0.41 2.31 -1.17; In 1.97 -0.85 -1.52; O -1.18 1.26 -2.21; O 0.03 -0.63 2.82; O 2.29 1.32 -1.41; O -0.80 -3.06 0.45; O -3.32 0.39 0.27", "imaginary_wavenumber_cm⁻¹": 1221}, "end": {"hydrogen_is": "a hydroxyl", "hydrogen": [{"nearest_O_Å": 1.068, "next_O_Å": 1.37, "between_those_O_Å": 2.42, "nearest_O's_metals": "In at 2.27 Å (4 O), In at 2.28 Å (6 O), In at 2.31 Å (6 O)", "Bader_charge_e": 0.63}], "trapped_electrons": {"of_the_highest_filled_level": "In with 4 O has 25% (and gains 0.82 e), In with 5 O has 8% (and gains 0.23 e)", "closest_of_those_metals": "In–In at 2.95 Å, against 3.77 in the perfect film"}}, "end_over_the_start_eV": {"r²SCAN": 0.23, "HSE06": 0.12, "DD-PBE0": 0.13, "HISS": 0.37, "HSE06, relaxed": 0.11}, "barrier_eV": {"r²SCAN": 1.82, "HSE06": 1.82, "DD-PBE0": 1.83, "HISS": 2.04, "HSE06, relaxed": 1.83}, "barrier's_range_across_methods": {"eV": 0.22, "percent_of_their_mean": 12}, "zero-point_change_eV": -0.05, "rates": {"100 °C": {"prefactor_THz": 85.0, "log10_of_the_rate_per_second": {"r²SCAN": -10.7, "HSE06": -10.7, "DD-PBE0": -10.8, "HISS": -13.7, "HSE06, relaxed": -10.8}, "range_in_decades": 3.0, "H's_rate_over_D's": 3.0}, "250 °C": {"prefactor_THz": 37.0, "log10_of_the_rate_per_second": {"r²SCAN": -4.0, "HSE06": -4.0, "DD-PBE0": -4.0, "HISS": -6.1, "HSE06, relaxed": -4.0}, "range_in_decades": 2.1, "H's_rate_over_D's": 1.9}, "400 °C": {"prefactor_THz": 28.0, "log10_of_the_rate_per_second": {"r²SCAN": -0.2, "HSE06": -0.2, "DD-PBE0": -0.2, "HISS": -1.9, "HSE06, relaxed": -0.2}, "range_in_decades": 1.7, "H's_rate_over_D's": 1.6}}}]}], "note_on_the_runs": "A run of rough relaxations has up to four, with the time of all and the steps of the longest.", "run_times": ["rough r²SCAN relaxations of a search, in our DFT code, 9 runs (155 atoms): 607 to 1,550 s each on 4 vCPUs (AMD EPYC, Intel Xeon).", "rough r²SCAN bands, with their saddles and descents, in our DFT code, 14 runs (155 atoms): 603 to 4,328 s each on 4 vCPUs (AMD EPYC, Intel Xeon).", "r²SCAN saddle search and single point, in our DFT code, 3 runs (155 atoms): 347 to 1,114 s each on 8 vCPUs (AMD EPYC, Intel Xeon).", "single points in HSE06, DD-PBE0, HISS, with the search for lower states, in our DFT code, 4 runs (155 atoms): 829 to 987 s each on 16 vCPUs (AMD EPYC).", "HSE06 saddle search and single point, in our DFT code, 2 runs (155 atoms): 756 to 757 s each on 16 vCPUs (AMD EPYC).", "r²SCAN relaxation and single point, in our DFT code, 2 runs (155 atoms): 311 to 460 s each on 8 vCPUs (AMD EPYC).", "HSE06 relaxation and single point, in our DFT code, 2 runs (155 atoms): 579 to 675 s each on 16 vCPUs (AMD EPYC).", "the whole cell's rough r²SCAN force constants, by finite differences, in our DFT code, 3 runs (155 atoms): 176 to 240 s each on one H100."]}